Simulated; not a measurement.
{"property": "nucleation of a metal on a surface: a small cluster, flat against heaped", "metal": "Rh", "atoms": 2, "substrate": "bare GaN(10-10)", "series": ["Rh clusters on bare GaN(10-10), by the number of atoms", "Clusters of 2 atoms on bare GaN(10-10), by the metal", "Clusters of 2 Rh atoms, by the substrate"], "slab": "The slab was cut from the bulk crystal, with 4 bilayers and a bare, relaxed back. The lowest 2 are held. Its cell has 96 atoms.", "method": "Plane-wave PAW DFT, with a dipole correction, a 2×2 k-mesh and 0.03 eV of Gaussian smearing, from which the energies are extrapolated to none. r²SCAN+rVV10 (cutoff 510 eV) chose the structures. PBEsol (510 eV) and rev-vdW-DF2 (510 eV) relaxed those again wherever they give a value, with no wider search. All are on r²SCAN+rVV10's lattice. HSE06+D3(BJ) (510 eV) gives single points on r²SCAN+rVV10's structures. In the DFT code each final energy had a search for lower electronic states with collinear spins, which doesn't try every magnetic order. There is no spin–orbit, zero-point or thermal term, and no vibrations were calculated. The free atom is in each method's lowest state, which needn't be the real atom's.", "search": "The learned potentials PET-MAD-S v1.6.0 and PET-OMat-S v1.0.0 (with D3) and a third one relaxed 350 random, grown and altered starts, and any that split or came within 4.3 Å of its periodic image was dropped. r²SCAN+rVV10 at 450 eV on a 1×1 k-mesh shifted off Γ began to relax 7 of their low structures, and went on with 1, of which 1 had the full settings. A potential also chose some of the relaxations' steps, but every structure here ends on DFT's own forces (at most 0.06 eV/Å, or 0.08 in the other relaxed methods).", "definitions": "A cluster is heaped if an atom sits on top of others, or stands over 1.2 Å above one and clearly further from the slab, so an upright one counts. Any other is called flat, and can be tilted, puckered or even three-dimensional. Either may be a saddle. One under which a bond of the slab has parted counts apart, as reacted. Reactions, alloying and defects weren't searched for. But for their difference, the energies are of the lower of flat and heaped, and a positive binding is a gain.", "known_errors": "This method missed our own marks against measurements. In r²SCAN+rVV10, dimers' binding on metals had a median error of 47% (0.09 eV; always guessing the measured median gives 34%), too strong in 6 of 14, with the right sign in 10 of 11 changes over 0.1 eV. Lone atoms' binding, nearly all on metals, had a median error of 26% (0.53 eV; always guessing the measured median gives 15%), too strong in 21 of 26, with the right sign in 48 of 62 changes over 0.1 eV. Whether the flat cluster of six is the lower gave the observed wetting in 50 of 59 pairs, and wrongly said 'wets' in 9 and 'does not wet' in 0, while guessing that metals alone are wetted gets 50. No nitride, silica or passivated face was among these. A search of twice the effort from another seed, on 25 random pairs of this sort, ended over 0.1 eV lower for 8 of 129 structures and as much higher for 1 (by at most 1.2 eV, or 11% of that one's binding against free atoms). It found 6 forms that the first hadn't, and missed 3. With a denser mesh (and a metal one layer thicker) or a wider sheet, the binding per atom of 12 clusters of four against free atoms moved by at most 0.09 eV (2%). Heaped less flat moved by at most 0.11 eV (10% of its mean size), but for one case whose new search missed the lowest heap, by 2.0 eV.", "energies_eV": {"binding per atom, against lone adatoms": {"r²SCAN+rVV10": 0.69, "PBEsol": 0.76, "rev-vdW-DF2": 0.81, "HSE06+D3(BJ)": 0.57}, "binding of the last atom, against a lone adatom": {"r²SCAN+rVV10": 1.38, "PBEsol": 1.53, "rev-vdW-DF2": 1.62, "HSE06+D3(BJ)": 1.15}, "energy per atom over the bulk metal": {"r²SCAN+rVV10": 1.95, "PBEsol": 2.15, "rev-vdW-DF2": 1.88}, "binding per atom, against free atoms": {"r²SCAN+rVV10": 3.83, "PBEsol": 4.52, "rev-vdW-DF2": 4.23, "HSE06+D3(BJ)": 3.41}}, "agreement_on_the_sign": {"binding per atom, against lone adatoms": "all 4 methods agree"}, "forms_not_found": {"heaped": "The potentials' search gave no heaped structure, so DFT tried none."}, "structures_in_r²SCAN+rVV10": {"surface_cell_ang": [[10.85, 0.0], [-4.94, 9.09]], "flat": {"shape": "a line", "raised_atoms": 0, "distances_between_neighbours_ang": [2.46], "each_atom's_nearest_in_the_slab_ang": ["N 1.99", "N 1.99"], "heights_over_the_clean_slab's_highest_atom_but_H_ang": [1.57, 1.57], "largest_move_of_a_slab_atom_but_H_ang": 0.36, "bader_charge_e": 0.07, "atoms'_Hirshfeld_moments_muB": [0.0, 0.0], "moment_of_the_cell_muB": 0.0, "highest_filled_and_lowest_empty_level_on_the_mesh_from_the_vacuum_eV": [-4.64, -3.74], "binding_within_the_cluster_lifted_off_and_frozen_eV": 2.22, "binding_of_that_frozen_cluster_to_the_slab_eV": 5.45, "distance_to_its_periodic_image_ang": 8.8, "atoms_from_its_middle_ang": ["Rh 1.08 0.59 0.00", "Rh -1.08 -0.59 0.00"], "nearest_slab_atoms_ang": ["N 1.95 -0.30 -1.56", "N -0.81 -1.80 -1.56", "Ga -2.29 0.98 -1.53", "Ga 0.42 2.46 -1.53", "Ga 0.26 -0.47 -2.53", "N -0.65 1.19 -2.59", "Ga -2.57 -2.06 -2.42", "Ga 3.12 1.03 -2.42"]}}, "states_in_HSE06+D3(BJ)": {"flat": {"moment_of_the_cell_muB": 0.0, "highest_filled_and_lowest_empty_level_on_the_mesh_from_the_vacuum_eV": [-5.11, -3.17]}, "clean slab": {"band_edges_from_the_vacuum_on_a_2x2_mesh_through_Gamma_eV": [-6.27, -3.46]}}, "lone_adatom": {"binding_against_the_free_atom_eV": {"r²SCAN+rVV10": 3.14, "PBEsol": 3.76, "rev-vdW-DF2": 3.42, "HSE06+D3(BJ)": 2.84}, "in_r²SCAN+rVV10": {"each_atom's_nearest_in_the_slab_ang": ["N 2.23, N 2.23, Ga 2.53, Ga 2.54"], "heights_over_the_clean_slab's_highest_atom_but_H_ang": [1.49], "largest_move_of_a_slab_atom_but_H_ang": 0.2, "bader_charge_e": 0.1, "atoms'_Hirshfeld_moments_muB": [1.0], "moment_of_the_cell_muB": 1.0, "highest_filled_and_lowest_empty_level_on_the_mesh_from_the_vacuum_eV": [-4.86, -3.8]}}, "free_atom's_unpaired_electrons": {"r²SCAN+rVV10": 3.0, "PBEsol": 3.0, "rev-vdW-DF2": 3.0, "HSE06+D3(BJ)": 3.0}, "bulk_metal_cohesive_energy_eV": {"r²SCAN+rVV10": 5.79, "PBEsol": 6.67, "rev-vdW-DF2": 6.11}, "clean_slab_in_r²SCAN+rVV10": {"band_edges_from_the_vacuum_on_a_2x2_mesh_through_Gamma_eV": [-5.87, -3.91]}, "run_times": ["relaxations with a learned potential, and not DFT, 5 runs (97 to 98 atoms): 1 to 8 s each on one shared H100.", "search for a cluster's structures on the learned potential PET-MAD-S v1.6.0, 2 runs (97 to 98 atoms): 200 to 405 s each on 8 vCPUs (AMD EPYC).", "search for a cluster's structures on the learned potential PET-OMat-S v1.0.0, 2 runs (97 to 98 atoms): 202 to 362 s each on 8 vCPUs (AMD EPYC).", "r²SCAN+rVV10 points of a first look at a cluster, in the DFT code, 9 runs (97 to 98 atoms): 139 to 471 s each on 8 vCPUs (AMD EPYC, Intel Xeon).", "r²SCAN+rVV10 points of a first look at a cluster (first steps chosen on PET-MAD-S v1.6.0, corrected to them), in the DFT code, 3 runs (97 to 98 atoms): 291 to 668 s each on 8 vCPUs (AMD EPYC, Intel Xeon).", "r²SCAN+rVV10 points that relax a cluster, with the search for lower states (first steps chosen on PET-MAD-S v1.6.0, corrected to them), in the DFT code (98 atoms): 1,674 s on 16 vCPUs (AMD EPYC).", "PBEsol points that relax a cluster, with the search for lower states (first steps chosen on PET-MAD-S v1.6.0, corrected to them), in the DFT code (98 atoms): 145 s on 16 vCPUs (AMD EPYC).", "rev-vdW-DF2 points that relax a cluster, with the search for lower states (first steps chosen on PET-MAD-S v1.6.0, corrected to them), in the DFT code (98 atoms): 201 s on 16 vCPUs (AMD EPYC).", "HSE06+D3(BJ) single point of a cluster on its slab, with the search for lower states, in the DFT code, 2 runs (97 to 98 atoms): 49 to 205 s each on one H200.", "r²SCAN+rVV10 single points of a cluster lifted off its slab, with the search for lower states, in the DFT code (2 atoms): 102 s on 8 vCPUs (AMD EPYC).", "r²SCAN+rVV10 relaxation of a clean slab (96 atoms): 117 s on 16 vCPUs (AMD EPYC).", "test of whether clusters break a slab's bonds, on the learned potential PET-MAD-S v1.6.0 (100 atoms): 127 s on 4 vCPUs (AMD EPYC).", "test of whether clusters break a slab's bonds, on the learned potential PET-OMat-S v1.0.0 (100 atoms): 111 s on 4 vCPUs (AMD EPYC).", "drawing of a cluster's random starts, 14 runs (97 to 102 atoms): 1 to 3 s each on 4 vCPUs (AMD EPYC).", "r²SCAN+rVV10 points of a first look at a cluster (first steps chosen on PET-OMat-S v1.0.0, corrected to them), in the DFT code, 3 runs (97 atoms): 211 to 361 s each on 8 vCPUs (AMD EPYC, Intel Xeon).", "r²SCAN+rVV10 points that relax a cluster (first steps chosen on PET-OMat-S v1.0.0, corrected to them), in the DFT code (97 atoms): 111 s on 8 vCPUs (Intel Xeon).", "r²SCAN+rVV10 points that relax a cluster, with the search for lower states, in the DFT code, 2 runs (97 atoms): 171 to 238 s each on 16 vCPUs (AMD EPYC).", "PBEsol relaxation of a clean slab, 2 runs (96 atoms): 19 to 77 s each on 16 vCPUs (AMD EPYC).", "PBEsol points that relax a cluster, with the search for lower states, in the DFT code (97 atoms): 137 s on 16 vCPUs (AMD EPYC).", "rev-vdW-DF2 relaxation of a clean slab, 2 runs (96 atoms): 31 to 127 s each on 16 vCPUs (AMD EPYC).", "rev-vdW-DF2 points that relax a cluster, with the search for lower states, in the DFT code (97 atoms): 310 s on 16 vCPUs (Intel Xeon).", "r²SCAN+rVV10 single point of a clean slab, with the search for lower states, in the DFT code (96 atoms): 79 s on 16 vCPUs (AMD EPYC).", "r²SCAN+rVV10 states of a free atom in the DFT code (1 atoms): 51 s on 8 vCPUs (AMD EPYC).", "r²SCAN+rVV10 relaxation of a bulk metal in the DFT code (1 atoms): 11 s on 8 vCPUs (AMD EPYC).", "r²SCAN+rVV10 single point of a clean slab, for its band edges, in the DFT code (96 atoms): 9 s on one H200.", "PBEsol single point of a clean slab, with the search for lower states, in the DFT code (96 atoms): 59 s on 16 vCPUs (AMD EPYC).", "PBEsol states of a free atom in the DFT code (1 atoms): 18 s on 8 vCPUs (AMD EPYC).", "PBEsol relaxation of a bulk metal in the DFT code (1 atoms): 8 s on 8 vCPUs (AMD EPYC).", "rev-vdW-DF2 single point of a clean slab, with the search for lower states, in the DFT code (96 atoms): 70 s on 16 vCPUs (AMD EPYC).", "rev-vdW-DF2 states of a free atom in the DFT code (1 atoms): 38 s on 8 vCPUs (AMD EPYC).", "rev-vdW-DF2 relaxation of a bulk metal in the DFT code (1 atoms): 8 s on 8 vCPUs (AMD EPYC).", "HSE06+D3(BJ) single point of a clean slab, with the search for lower states, in the DFT code (96 atoms): 40 s on one H100.", "HSE06+D3(BJ) states of a free atom in the DFT code (1 atoms): 57 s on 8 vCPUs (AMD EPYC).", "HSE06+D3(BJ) single point of a clean slab, for its band edges, in the DFT code (96 atoms): 11 s on one H100."]}